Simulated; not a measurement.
{"formula": "Sc3SbO7", "space_group": "Cmcm", "property": "orbital make-up of the electronic states", "method": {"name": "r²SCAN, with Löwdin's projections of the states", "program": "our DFT code", "known_error": "In our tests on 61 crystals, our DFT code and VASP agreed within 0.05 eV on a centre and 1 point on a share nine times in ten, but another choice of orbitals often changes a share by 10 to 60% of itself, and typically moves a centre by 0.1 eV, or by 0.3 for an early metal's d and 0.7 for a metal's p."}, "notes": ["Our DFT code projects the states on free atoms' orbitals, made orthogonal by Löwdin's method, and our own script averages over energy, so counts and shares are approximate.", "A shell's centre is the mean energy of the middle 80% of its filled states, over all its element's atoms, and its marks are the means around their 10% and 90% points. Its count includes its share of the bonds, so a formally empty shell has one too.", "What a shell has below the lowest energy that is counted, as in the 2s bands of N, O and F, is left out, so its count can be short.", "Energies are from the valence-band top, and states are counted down to −12 eV, or −17 for Sb 5s. A shell may have gaps between its marks, so its centre is a mean and needn't be a level. Weight in a distant band can pull a mark far out, and the centre too.", "The shares of the highest filled and the lowest empty state are means over any states that are degenerate with them. Those within 0.3 eV can differ, since a flatter band nearby can outweigh that state.", "The rest of the states lies in shells that aren't named, such as most elements' outer s, or in no orbital, as between the atoms. Most metals' empty p shells aren't projected on, so their neighbours' counts and shares take in part of that weight.", "The d shell of Sc is wide enough to take in part of the neighbours' states, so its weight in the filled states can be too high.", "These states are calculated without spin–orbit coupling, which would split Sb 5p.", "The remaining notes are on the crystal's structure and ground state.", "The gap in r²SCAN is typically 20 to 30% too narrow, by our tests."], "structure": {"cell": {"a": 7.085, "b": 9.989, "c": 7.111}, "sites": [["Sc", "4a", 0, 0, 0], ["Sc", "8g", 0.2328, 0.2635, 0.25], ["Sb", "4b", 0, 0.5, 0], ["O", "4c", 0, 0.1424, 0.25], ["O", "4c", 0, 0.419, 0.25], ["O", "4c", 0, 0.8712, 0.25], ["O", "16h", 0.2047, 0.3725, 0.5353]], "relaxed_in": "r²SCAN", "starting_structure": "a guess, made by putting other elements into another crystal's structure, and relaxing or resizing it with learned potentials"}, "values": {"filled_shells": {"Sc 3d": {"electrons_per_atom": 1.1, "centre_eV": -2.63, "lower_mark_eV": -4.7, "upper_mark_eV": -1.1}, "Sb 5s": {"electrons_per_atom": 0.6, "centre_eV": -8.25, "lower_mark_eV": -9.1, "upper_mark_eV": -4.9}, "Sb 5p": {"electrons_per_atom": 1.0, "centre_eV": -5.1, "lower_mark_eV": -7.0, "upper_mark_eV": -2.7}, "O 2p": {"electrons_per_atom": 5.0, "centre_eV": -2.48, "lower_mark_eV": -5.2, "upper_mark_eV": -0.7}}, "shares_within_0.3_eV_of_the_valence_band_top_percent": {"O 2p": 95, "Sc 3d": 3, "the rest": 2}, "shares_within_0.3_eV_of_the_conduction_band_bottom_percent": {"Sc 3d": 80, "O 2p": 9, "Sb 5s": 7, "the rest": 4}, "shares_of_the_highest_filled_state_percent": {"O 2p": 96, "Sc 3d": 3, "the rest": 1}, "shares_of_the_lowest_empty_state_percent": {"Sc 3d": 81, "Sb 5s": 9, "O 2p": 7, "the rest": 4}}, "ground_state": {"method": "r²SCAN", "program": "our DFT code", "energy_above_hull_meV_per_atom": 59, "magnetic_order": "none"}, "run_times": {"this_property": ["Our DFT code, r²SCAN single point with density of states (22 atoms, 100 k-points, 800-point k-mesh for the density of states): 26 s on 16 vCPUs (AMD EPYC)."]}}